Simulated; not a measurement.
{"property": "nucleation of a metal on a surface: a small cluster, flat against heaped", "metal": "In", "atoms": 5, "substrate": "bare ZrN(100)", "series": ["In clusters on bare ZrN(100), by the number of atoms", "Clusters of 5 atoms on bare ZrN(100), by the metal", "Clusters of 5 In atoms, by the substrate"], "slab": "The slab was cut from the bulk crystal, with 4 atomic layers. The lowest 2 are held at the bulk's places. Its cell has 104 atoms. ", "method": "Plane-wave PAW DFT, with a dipole correction, a 3×3 k-mesh and 0.15 eV of Gaussian smearing, from which the energies are extrapolated to none. r²SCAN+rVV10 (cutoff 510 eV) chose the structures. RPBE (510 eV) and PBEsol (510 eV) relaxed those again wherever they give a value, with no wider search. All are on r²SCAN+rVV10's lattice. In the DFT code each final energy had a search for lower electronic states with collinear spins, which doesn't try every magnetic order. There is no spin–orbit, zero-point or thermal term, and no vibrations were calculated. The free atom is in each method's lowest state, which needn't be the real atom's.", "search": "The learned potentials PET-MAD-S v1.6.0 and PET-OMat-S v1.0.0 (with D3) and a third one relaxed 470 random, grown and altered starts, and any that split or came within 4.3 Å of its periodic image was dropped. r²SCAN+rVV10 at 450 eV on a 2×2 k-mesh shifted off Γ began to relax 20 of their low structures, and went on with 3, of which 2 had the full settings. A potential also chose some of the relaxations' steps, but every structure here ends on DFT's own forces (at most 0.06 eV/Å, or 0.08 in the other relaxed methods).", "definitions": "A cluster is heaped if an atom sits on top of others, or stands over 1.2 Å above one and clearly further from the slab, so an upright one counts. Any other is called flat, and can be tilted, puckered or even three-dimensional. Either may be a saddle. One under which a bond of the slab has parted counts apart, as reacted. Reactions, alloying and defects weren't searched for. But for their difference, the energies are of the lower of flat and heaped, and a positive binding is a gain.", "known_errors": "This method missed our own marks against measurements. In r²SCAN+rVV10, dimers' binding on metals had a median error of 47% (0.09 eV; always guessing the measured median gives 34%), too strong in 6 of 14, with the right sign in 10 of 11 changes over 0.1 eV. Lone atoms' binding, nearly all on metals, had a median error of 26% (0.53 eV; always guessing the measured median gives 15%), too strong in 21 of 26, with the right sign in 48 of 62 changes over 0.1 eV. Whether the flat cluster of six is the lower gave the observed wetting in 50 of 59 pairs, and wrongly said 'wets' in 9 and 'does not wet' in 0, while guessing that metals alone are wetted gets 50. No nitride, silica or passivated face was among these. A search of twice the effort from another seed, on 25 random pairs of this sort, ended over 0.1 eV lower for 8 of 129 structures and as much higher for 1 (by at most 1.2 eV, or 11% of that one's binding against free atoms). It found 6 forms that the first hadn't, and missed 3. With a denser mesh (and a metal one layer thicker) or a wider sheet, the binding per atom of 12 clusters of four against free atoms moved by at most 0.09 eV (2%). Heaped less flat moved by at most 0.11 eV (10% of its mean size), but for one case whose new search missed the lowest heap, by 2.0 eV.", "doubts": ["Some of these results are doubtful; see the notes after them."], "energies_eV": {"heaped less flat, for the whole cluster (positive if flat is lower)": {"r²SCAN+rVV10": 0.49, "RPBE": 0.2, "PBEsol": 0.38}, "binding per atom, against lone adatoms": {"r²SCAN+rVV10": 0.27, "RPBE": 0.34, "PBEsol": 0.42}, "binding of the last atom, against a lone adatom": {"r²SCAN+rVV10": 0.03, "RPBE": 0.16, "PBEsol": 0.23}, "binding per atom, against free atoms": {"r²SCAN+rVV10": 2.87, "RPBE": 1.95, "PBEsol": 2.78}, "binding against two clusters, of 3 and 2 atoms": {"r²SCAN+rVV10": 0.1, "RPBE": 0.24, "PBEsol": 0.4}}, "agreement_on_the_sign": {"heaped less flat, for the whole cluster (positive if flat is lower)": "all 3 methods agree", "binding per atom, against lone adatoms": "all 3 methods agree"}, "structures_in_r²SCAN+rVV10": {"surface_cell_ang": [[11.67, 0.0], [0.0, 11.67]], "flat": {"shape": "planar", "raised_atoms": 0, "distances_between_neighbours_ang": [3.23, 3.24, 3.24, 3.24, 3.29], "each_atom's_nearest_in_the_slab_ang": ["N 2.42", "N 2.43", "N 2.42", "N 2.41", "N 2.39"], "heights_over_the_clean_slab's_highest_atom_but_H_ang": [2.28, 2.28, 2.27, 2.26, 2.26], "largest_move_of_a_slab_atom_but_H_ang": 0.15, "bader_charge_e": -0.84, "atoms'_Hirshfeld_moments_muB": [0.0, 0.0, 0.0, 0.0, 0.0], "moment_of_the_cell_muB": 0.0, "work_function_eV": 3.58, "binding_within_the_cluster_lifted_off_and_frozen_eV": 5.93, "binding_of_that_frozen_cluster_to_the_slab_eV": 8.41, "distance_to_its_periodic_image_ang": 4.5, "atoms_from_its_middle_ang": ["In 2.53 1.44 0.01", "In -1.98 0.57 0.01", "In -0.16 3.24 0.00", "In 0.68 -1.28 -0.01", "In -1.08 -3.98 -0.01"], "nearest_slab_atoms_ang": ["N -1.05 -3.94 -2.40", "N 0.73 -1.26 -2.42", "N -0.15 3.21 -2.42", "N 2.52 1.43 -2.41", "N -1.96 0.55 -2.42", "Zr -0.59 -6.19 -2.27", "Zr -1.56 -1.71 -2.30", "Zr -3.32 -4.40 -2.33", "Zr 0.28 0.99 -2.32", "Zr 1.22 -3.53 -2.31", "Zr -2.44 2.81 -2.32", "Zr 2.11 3.71 -2.33", "Zr -4.23 0.09 -2.34", "Zr 4.79 1.89 -2.34", "Zr 3.02 -0.84 -2.32"]}, "heaped": {"shape": "three-dimensional", "raised_atoms": 1, "distances_between_neighbours_ang": [2.97, 2.97, 2.97, 2.97, 3.51, 3.51, 3.51, 3.51], "each_atom's_nearest_in_the_slab_ang": ["N 2.44", "N 2.44", "N 2.44", "N 2.44", "Zr 3.92"], "heights_over_the_clean_slab's_highest_atom_but_H_ang": [2.29, 2.29, 2.29, 2.29, 3.92], "largest_move_of_a_slab_atom_but_H_ang": 0.15, "bader_charge_e": -0.89, "atoms'_Hirshfeld_moments_muB": [0.0, 0.0, 0.0, 0.0, 0.0], "moment_of_the_cell_muB": 0.0, "work_function_eV": 3.8, "binding_within_the_cluster_lifted_off_and_frozen_eV": 6.72, "binding_of_that_frozen_cluster_to_the_slab_eV": 7.13, "distance_to_its_periodic_image_ang": 6.9, "atoms_from_its_middle_ang": ["In -0.49 2.43 -0.33", "In 0.49 -2.43 -0.33", "In -2.43 -0.49 -0.33", "In 2.43 0.49 -0.33", "In 0.00 0.00 1.31"], "nearest_slab_atoms_ang": ["N -0.45 2.21 -2.76", "N 0.45 -2.21 -2.76", "N 2.21 0.45 -2.76", "N -2.21 -0.45 -2.76", "Zr 0.90 -4.51 -2.66", "Zr -4.51 -0.90 -2.66", "Zr -0.90 4.51 -2.66", "Zr 4.51 0.90 -2.66", "Zr 2.75 -1.83 -2.68", "Zr 1.83 2.75 -2.68", "Zr -2.75 1.83 -2.68", "Zr -1.83 -2.75 -2.68", "Zr 0.00 0.00 -2.61"]}}, "lone_adatom": {"binding_against_the_free_atom_eV": {"r²SCAN+rVV10": 2.6, "RPBE": 1.61, "PBEsol": 2.36}, "in_r²SCAN+rVV10": {"each_atom's_nearest_in_the_slab_ang": ["N 2.32"], "heights_over_the_clean_slab's_highest_atom_but_H_ang": [2.15], "largest_move_of_a_slab_atom_but_H_ang": 0.17, "bader_charge_e": -0.47, "atoms'_Hirshfeld_moments_muB": [0.0], "moment_of_the_cell_muB": 0.0, "work_function_eV": 3.06}}, "free_atom's_unpaired_electrons": {"r²SCAN+rVV10": 1.0, "RPBE": 1.0, "PBEsol": 1.0}, "clean_slab_in_r²SCAN+rVV10": {"work_function_eV": 2.29}, "other_runs": "Those of the lone adatom, the clean slab and the other references are in this pair's record of two atoms, and each smaller cluster's in its own.", "notes_on_the_results": {"doubts": ["The program questioned the state or energy of the heaped cluster in r²SCAN+rVV10 (density_in_vacuum) and the heaped cluster in RPBE (density_in_vacuum)."]}, "run_times": ["relaxations with a learned potential, and not DFT, 5 runs (109 atoms): 1 to 19 s each on one shared H100.", "search for a cluster's structures on the learned potential PET-MAD-S v1.6.0 (109 atoms): 475 s on 8 vCPUs (AMD EPYC).", "search for a cluster's structures on the learned potential PET-OMat-S v1.0.0 (109 atoms): 453 s on 8 vCPUs (AMD EPYC).", "r²SCAN+rVV10 points of a first look at a cluster, in the DFT code, 8 runs (109 atoms): 127 to 315 s each on 8 vCPUs (AMD EPYC, AMD EPYC 9755, Intel Xeon).", "r²SCAN+rVV10 points of a first look at a cluster (first steps chosen on PET-OMat-S v1.0.0, corrected to them), in the DFT code, 9 runs (109 atoms): 107 to 238 s each on 8 vCPUs (AMD EPYC, AMD EPYC 9755, Intel Xeon).", "r²SCAN+rVV10 points of a first look at a cluster (first steps chosen on PET-MAD-S v1.6.0, corrected to them), in the DFT code, 3 runs (109 atoms): 122 to 138 s each on 8 vCPUs (AMD EPYC, AMD EPYC 9755).", "r²SCAN+rVV10 points that relax a cluster (first steps chosen on PET-OMat-S v1.0.0, corrected to them), in the DFT code, 2 runs (109 atoms): 169 to 198 s each on 8 vCPUs (AMD EPYC, Intel Xeon).", "r²SCAN+rVV10 points that relax a cluster, with the search for lower states, in the DFT code (109 atoms): 813 s on 32 vCPUs (AMD EPYC).", "r²SCAN+rVV10 points that relax a cluster, with the search for lower states (first steps chosen on PET-OMat-S v1.0.0, corrected to them), in the DFT code (109 atoms): 887 s on 32 vCPUs (AMD EPYC).", "RPBE points that relax a cluster, with the search for lower states, in the DFT code (109 atoms): 302 s on 32 vCPUs (AMD EPYC).", "PBEsol points that relax a cluster, with the search for lower states, in the DFT code (109 atoms): 388 s on 32 vCPUs (AMD EPYC).", "r²SCAN+rVV10 single points of a cluster lifted off its slab, with the search for lower states, in the DFT code, 2 runs (5 atoms): 229 to 292 s each on 8 vCPUs (Intel Xeon).", "RPBE points that relax a cluster, with the search for lower states (first steps chosen on PET-OMat-S v1.0.0, corrected to them), in the DFT code (109 atoms): 423 s on 32 vCPUs (AMD EPYC).", "PBEsol points that relax a cluster, with the search for lower states (first steps chosen on PET-OMat-S v1.0.0, corrected to them), in the DFT code (109 atoms): 283 s on 32 vCPUs (AMD EPYC)."]}